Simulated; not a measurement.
{"material": "P4/mmm TiAl(101) on Fm-3m CdO(100)", "family": "metals on semiconductors and insulators", "design": {"substrate": "CdO", "film": "TiAl", "fit": 1}, "method": "One abrupt interface between two stoichiometric slabs in vacuum, at 0 K, with the film strained to the substrate. Indices are on the axes of each space group's standard setting. Each crystal was relaxed beforehand in r²SCAN+rVV10 in VASP. The learned potential PET-MAD ranked its faces and endings, and with D3 chose the arrangement, and but for magnetic metals and some other magnets set the film's thinning and inner displacements and each slab's far face, which DFT holds as they are. r²SCAN+rVV10 in our DFT code (PAW, 480 eV, dipole correction) relaxed up to 6 Å on each side of the interface, and the same atoms of each slab alone, for up to three pairs of endings. The values are those of the pair with the highest work of separation less the cost of its two cuts, which is the potential's less what the bare slabs gain in DFT. Band edges are those of the unstrained bulk crystals in HSE06, plus any spin–orbit shift from r²SCAN in VASP, lined up by the atoms' potentials in each slab's middle, and followed to the interface along any field there.", "check_against_measurements": {"summary": "The barriers were compared with published measurements on 249 pairs, whatever face was measured and with a pair's two barriers related by its measured gap, and were 0.45 eV off for electrons and 0.53 for holes (root mean square), with the largest misses on wide gaps. Their differences between two substrates under one metal beat predicting none, though for electrons only narrowly without the gaps of over 5 eV, but those between two metals on one substrate didn't: they were 0.44 eV off against 0.38, though 70% of those measured at 0.2 eV or more had the right sign. The works were compared with those of 62 pairs, mostly from liquid drops on ceramics or glass and then raised by 28% (the median by which the solid metals' calculated surface energies exceed their liquids' measured surface tensions), and were 0.76 J/m² too high on average, most of all on nitrides, SiC and diamond, and their differences were worse than predicting none (1.04 against 0.54 J/m²). The dipole is unchecked. Where two metals' barriers were calculated to differ by 0.65 eV or more, the measured difference was typically a third of that, so a ranking of metals is the calculation's, and may not hold in real contacts. The 25 electron barriers that were calculated at 0.6 eV or less, with 1.5 eV or more for holes, were 0.5 eV too low on average. About a fifth of the library was added after this comparison: most of its magnets, ordered alloys and semimetals, every crystal of over 24 atoms, and those with Pr, Nd or a noble gas. Eleven electron barriers with those metals, seven of them Cr's, were then 0.77 eV off, or 0.43 without Cr on BN, which was 2.2 eV too low. Three more were stopped unfinished.", "properties": {"electron barrier": {"bar": "missed, with an error in a change of substrate of 0.63 eV, against a bar of 0.40 and 1.31 for predicting no change", "least_change_taken_as_resolved": "0.65 eV"}, "hole barrier": {"bar": "missed, with an error in a change of substrate of 0.80 eV, against a bar of 0.40 and 1.71 for predicting no change", "least_change_taken_as_resolved": "0.8 eV"}}, "failed": {"a barrier's change between two metals on one substrate": "an error of 0.44 eV, against a bar of 0.40 and 0.38 for predicting no change", "work of separation": "an error in a change of 1.04 J/m², against a bar of 0.45 and 0.54 for predicting no change"}}, "known_limit": "Against measurements of liquid metals on crystals with a gap, this method's works of separation did worse than predicting no change. They are those of ideal, clean faces, and can be many times the measured ones, above all on diamond, SiC and nitrides. Our DFT code often warns that a k-mesh, which is shifted off Γ, lacks the crystal's symmetry. For 107 bulk crystals with that warning, the HSE06 gaps were within 0.1 eV of VASP's. Its effect on the slabs is untested.", "warnings": ["Nothing tests how far the two crystals would react in time, or whether this interface could be grown. Other faces, endings or oxygen contents can give very different values."], "caution": "Some of these results are doubtful; see the notes after them.", "substrate": {"formula": "CdO", "space_group": "Fm-3m", "lattice_lengths_A": [4.706, 4.706, 4.706], "face": "(100)", "cells_in_the_ending": 1, "outer_planes_before_relaxing": "CdO, CdO at 2.4 Å", "on_the_relaxed_bare_face": "each element's outermost atom lies at a depth of 0.0 Å for O and 0.0 Å for Cd", "hse06_gap_eV": 0.88, "r2scan_rvv10_gap_without_spin_orbit_coupling_eV": 0.06, "spin_orbit_coupling_included": true, "bare_ionisation_energy_eV": 5.72, "bare_electron_affinity_eV": 4.84}, "film": {"formula": "TiAl", "space_group": "P4/mmm", "lattice_lengths_A": [2.806, 2.806, 4.061], "face": "(101)", "cells_in_the_ending": 1, "outer_planes_before_relaxing": "TiAl, TiAl at 2.3 Å", "on_the_relaxed_bare_face": "each element's outermost atom lies at a depth of 0.0 Å for Al and 0.1 Å for Ti", "note": "The lattice lengths are the unstrained crystal's, and the bare levels the strained film's.", "bare_work_function_eV": 4.4}, "fit": "5 cells of TiAl(101) on 6 of CdO(100), with [1-2-1] along [01-3], in 66.4 Å² and 170 atoms; the film is strained by −0.4% and −3.7% in the plane and +0.9% along its normal", "values": {"electron_barrier_eV": -1.17, "hole_barrier_eV": 2.05, "work_of_separation_J_per_m2": 3.2, "shortest_distance_across_A": 1.77, "interface_dipole_eV": 0.74}, "standard_errors": {"electron_barrier_eV": 1.17, "hole_barrier_eV": 1.17, "interface_dipole_eV": 1.17}, "definitions": {"electron_barrier_eV": "The substrate's conduction edge less the Fermi level.", "hole_barrier_eV": "The Fermi level less the substrate's valence edge.", "work_of_separation_J_per_m2": "The energy to part the interface into two relaxed slabs, with the film still strained.", "shortest_distance_across_A": "The shortest distance between an atom of the substrate and one of the film.", "interface_dipole_eV": "How far joining raises the film's levels against the substrate's, from where a common vacuum level puts them.", "standard_errors": "Rough allowances for tied endings, a field in a slab, charge in r²SCAN's bands or a semimetal's gap on the k-mesh. They aren't statistical, and leave out the method's own error."}, "search": ["the learned potential PET-MAD, with D3's dispersion, relaxed 32 placings, and has a work of separation of 3.17 J/m² for this one", "CdO ends, before relaxing and in one cell of its face, in CdO, CdO at 2.4 Å", "TiAl ends, before relaxing and in one cell of its face, in TiAl, TiAl at 2.3 Å", "TiAl's (101) is (111) on the fcc-like axes that are often used for it"], "other_endings": [], "bonding": "shortest distance across 1.77 Å (Ti–O, the film's atom first); contacts within 1.17 times their covalent radii and 0.7 Å of both atoms' shortest: Ti–O 12.0 per nm² at 1.77–1.97 Å, Al–O 4.5 per nm² at 1.85–1.87 Å, Al–Cd 3.0 per nm² at 2.78–2.89 Å", "structure": {"cell_A": [[3.327, 6.655, 0.0], [-6.655, 6.655, 0.0], [0.0, 0.0, 48.0]], "symbols": "Cd O Cd O Cd O Cd O Cd O Cd O Cd O Cd O Cd O Cd O Cd O Cd O Cd O Cd O Cd O Cd O Cd O Cd O Cd O Cd O Cd O Cd O Cd O Cd O Cd O Cd O Cd O Cd O Cd O Cd O Cd O Cd O Cd O Cd O Cd O Cd O Cd O Cd O Cd O Cd O Cd O Cd O Cd O Cd O Cd O Cd O Cd O Cd O Cd O Cd O Cd O Cd O Cd O Cd O Cd O Cd O Cd O Cd O Cd O Cd O Ti Al Ti Al Ti Al Ti Al Ti Al Ti Al Ti Al Ti Al Ti Al Ti Al Ti Al Ti Al Ti Al Ti Al Ti Al Ti Al Ti Al Ti Al Ti Al Ti Al Ti Al Ti Al Ti Al Ti Al Ti Al", "substrate_atoms": 120, "positions_from_the_learned_potential_A": [[-1.66, 4.99, 7.37], [-0.0, 9.98, 7.36], [-0.0, 9.98, 9.69], [-1.67, 4.99, 9.7], [-1.66, 4.99, 12.03], [-3.33, 3.33, 12.03], [-3.33, 3.33, 14.39], [-1.66, 4.99, 14.39], [-1.66, 4.99, 16.74], [-3.33, 3.33, 16.74], [-3.33, 3.33, 19.09], [-1.66, 4.99, 19.09], [-1.66, 4.99, 21.44], [-3.33, 3.33, 21.44], [-3.33, 3.33, 23.8], [-1.66, 4.99, 23.8], [-1.67, 5.0, 26.13], [-0.08, 10.06, 26.41], [-3.19, 3.3, 28.62], [-1.72, 5.2, 28.54], [-1.66, 8.32, 7.37], [-3.33, 6.65, 7.36], [-3.33, 6.65, 9.69], [-1.67, 8.32, 9.7], [-1.66, 8.32, 12.03], [-3.33, 6.65, 12.03], [-3.33, 6.65, 14.39], [-1.66, 8.32, 14.39], [-1.66, 8.32, 16.74], [-3.33, 6.65, 16.74], [-3.33, 6.65, 19.09], [-1.66, 8.32, 19.09], [-1.66, 8.32, 21.44], [-3.33, 6.65, 21.44], [-3.33, 6.65, 23.8], [-1.66, 8.32, 23.8], [-1.66, 8.32, 26.12], [-3.32, 6.64, 26.23], [-3.64, 6.76, 28.46], [-1.69, 8.26, 28.67], [-1.66, 11.64, 7.37], [-3.33, 9.98, 7.36], [-3.33, 9.98, 9.69], [-1.67, 11.64, 9.7], [-1.66, 11.65, 12.03], [-3.33, 9.98, 12.03], [-3.33, 9.98, 14.39], [-1.66, 11.65, 14.39], [-1.66, 11.65, 16.74], [-3.33, 9.98, 16.74], [-3.33, 9.98, 19.09], [-1.66, 11.65, 19.09], [-1.66, 11.65, 21.44], [-3.33, 9.98, 21.44], [-3.33, 9.98, 23.8], [-1.66, 11.65, 23.8], [-1.68, 11.63, 26.11], [-3.28, 9.94, 26.2], [-3.54, 9.97, 28.55], [-5.48, 5.52, 30.29], [-4.99, 8.32, 7.37], [-3.33, 13.31, 7.36], [3.32, 6.65, 9.69], [-5.0, 8.32, 9.7], [-4.99, 8.32, 12.03], [0.0, 0.0, 12.03], [0.0, 0.0, 14.39], [-4.99, 8.32, 14.39], [-4.99, 8.32, 16.74], [0.0, 0.0, 16.74], [0.0, 0.0, 19.09], [-4.99, 8.32, 19.09], [-4.99, 8.32, 21.44], [0.0, 0.0, 21.44], [0.0, 0.0, 23.8], [-4.99, 8.32, 23.8], [-4.97, 8.29, 26.07], [-3.31, 13.26, 26.19], [2.96, 6.37, 28.46], [0.55, 1.49, 30.3], [1.66, 4.99, 7.37], [-0.0, 3.33, 7.36], [-0.0, 3.33, 9.69], [1.66, 4.99, 9.7], [1.66, 4.99, 12.03], [0.0, 3.33, 12.03], [0.0, 3.33, 14.39], [1.66, 4.99, 14.39], [1.66, 4.99, 16.74], [0.0, 3.33, 16.74], [0.0, 3.33, 19.09], [1.66, 4.99, 19.09], [1.66, 4.99, 21.44], [0.0, 3.33, 21.44], [0.0, 3.33, 23.8], [1.66, 4.99, 23.8], [1.67, 4.98, 26.08], [0.02, 3.4, 26.12], [0.35, 2.85, 28.29], [0.08, 4.07, 30.17], [1.66, 8.32, 7.37], [-0.0, 6.65, 7.36], [-0.0, 6.65, 9.69], [1.66, 8.32, 9.7], [-1.66, 1.66, 12.03], [0.0, 6.65, 12.03], [0.0, 6.65, 14.39], [-1.66, 1.66, 14.39], [-1.66, 1.66, 16.74], [0.0, 6.65, 16.74], [0.0, 6.65, 19.09], [-1.66, 1.66, 19.09], [-1.66, 1.66, 21.44], [0.0, 6.65, 21.44], [0.0, 6.65, 23.8], [-1.66, 1.66, 23.8], [-1.68, 1.7, 26.04], [-0.02, 6.66, 26.28], [0.13, 6.79, 28.49], [-1.6, 1.76, 28.26], [-0.58, 8.53, 40.51], [2.07, 7.84, 40.64], [-0.75, 2.71, 38.2], [0.58, 7.38, 38.23], [1.06, 8.9, 35.9], [-0.93, 6.9, 35.9], [-0.46, 8.45, 33.53], [2.18, 7.76, 33.6], [-0.61, 2.66, 31.36], [0.66, 7.26, 31.26], [0.08, 5.86, 40.51], [-3.92, 11.84, 40.64], [3.24, 6.7, 38.2], [1.24, 4.71, 38.23], [1.73, 6.24, 35.9], [-0.27, 4.24, 35.9], [0.2, 5.76, 33.57], [-3.79, 11.73, 33.62], [-3.29, 13.27, 31.41], [1.39, 4.64, 31.33], [0.75, 3.2, 40.51], [-3.25, 9.17, 40.64], [-2.75, 10.7, 38.2], [-4.75, 8.71, 38.23], [-4.26, 10.23, 35.9], [0.4, 1.58, 35.9], [0.9, 3.07, 33.62], [-3.1, 9.06, 33.56], [-2.59, 10.6, 31.3], [-4.56, 8.59, 31.27], [-5.24, 7.19, 40.51], [-2.59, 6.51, 40.64], [-2.08, 8.04, 38.2], [-4.08, 6.05, 38.23], [-3.6, 7.57, 35.9], [-2.27, 12.23, 35.9], [-5.12, 7.06, 33.64], [-2.42, 6.45, 33.49], [-1.88, 8.09, 30.5], [-3.93, 5.98, 31.28], [-1.25, 11.19, 40.51], [-1.92, 3.85, 40.64], [-1.42, 5.37, 38.2], [-0.09, 10.04, 38.23], [-2.93, 4.91, 35.9], [-1.6, 9.56, 35.9], [-1.13, 11.09, 33.63], [-1.77, 3.8, 33.57], [-1.44, 5.25, 30.32], [-3.24, 3.35, 31.34]], "relaxed_positions_A": [[-1.66, 4.99, 7.37], [-0.0, 9.98, 7.36], [-0.0, 9.98, 9.69], [-1.67, 4.99, 9.7], [-1.66, 4.99, 12.03], [-3.33, 3.33, 12.03], [-3.33, 3.33, 14.39], [-1.66, 4.99, 14.39], [-1.66, 4.99, 16.74], [-3.33, 3.33, 16.74], [-3.33, 3.33, 19.09], [-1.66, 4.99, 19.09], [-1.66, 4.99, 21.44], [-3.33, 3.33, 21.44], [-3.33, 3.33, 23.8], [-1.66, 4.99, 23.8], [-1.66, 5.01, 26.15], [-0.09, 10.02, 26.37], [-3.26, 3.18, 28.67], [-1.91, 5.09, 28.48], [-1.66, 8.32, 7.37], [-3.33, 6.65, 7.36], [-3.33, 6.65, 9.69], [-1.67, 8.32, 9.7], [-1.66, 8.32, 12.03], [-3.33, 6.65, 12.03], [-3.33, 6.65, 14.39], [-1.66, 8.32, 14.39], [-1.66, 8.32, 16.74], [-3.33, 6.65, 16.74], [-3.33, 6.65, 19.09], [-1.66, 8.32, 19.09], [-1.66, 8.32, 21.44], [-3.33, 6.65, 21.44], [-3.33, 6.65, 23.8], [-1.66, 8.32, 23.8], [-1.66, 8.31, 26.16], [-3.31, 6.65, 26.15], [-3.76, 6.73, 28.44], [-1.83, 8.19, 28.6], [-1.66, 11.64, 7.37], [-3.33, 9.98, 7.36], [-3.33, 9.98, 9.69], [-1.67, 11.64, 9.7], [-1.66, 11.65, 12.03], [-3.33, 9.98, 12.03], [-3.33, 9.98, 14.39], [-1.66, 11.65, 14.39], [-1.66, 11.65, 16.74], [-3.33, 9.98, 16.74], [-3.33, 9.98, 19.09], [-1.66, 11.65, 19.09], [-1.66, 11.65, 21.44], [-3.33, 9.98, 21.44], [-3.33, 9.98, 23.8], [-1.66, 11.65, 23.8], [-1.68, 11.63, 26.12], [-3.31, 9.96, 26.19], [-3.51, 10.11, 28.64], [-5.45, 5.47, 30.45], [-4.99, 8.32, 7.37], [-3.33, 13.31, 7.36], [3.32, 6.65, 9.69], [-5.0, 8.32, 9.7], [-4.99, 8.32, 12.03], [0.0, 0.0, 12.03], [0.0, 0.0, 14.39], [-4.99, 8.32, 14.39], [-4.99, 8.32, 16.74], [0.0, 0.0, 16.74], [0.0, 0.0, 19.09], [-4.99, 8.32, 19.09], [-4.99, 8.32, 21.44], [0.0, 0.0, 21.44], [0.0, 0.0, 23.8], [-4.99, 8.32, 23.8], [-4.97, 8.31, 26.07], [-3.3, 13.31, 26.06], [3.24, 6.5, 28.39], [0.55, 1.51, 30.44], [1.66, 4.99, 7.37], [-0.0, 3.33, 7.36], [-0.0, 3.33, 9.69], [1.66, 4.99, 9.7], [1.66, 4.99, 12.03], [0.0, 3.33, 12.03], [0.0, 3.33, 14.39], [1.66, 4.99, 14.39], [1.66, 4.99, 16.74], [0.0, 3.33, 16.74], [0.0, 3.33, 19.09], [1.66, 4.99, 19.09], [1.66, 4.99, 21.44], [0.0, 3.33, 21.44], [0.0, 3.33, 23.8], [1.66, 4.99, 23.8], [1.68, 5.01, 26.12], [0.02, 3.41, 26.11], [0.36, 2.97, 28.34], [0.03, 4.13, 30.33], [1.66, 8.32, 7.37], [-0.0, 6.65, 7.36], [-0.0, 6.65, 9.69], [1.66, 8.32, 9.7], [-1.66, 1.66, 12.03], [0.0, 6.65, 12.03], [0.0, 6.65, 14.39], [-1.66, 1.66, 14.39], [-1.66, 1.66, 16.74], [0.0, 6.65, 16.74], [0.0, 6.65, 19.09], [-1.66, 1.66, 19.09], [-1.66, 1.66, 21.44], [0.0, 6.65, 21.44], [0.0, 6.65, 23.8], [-1.66, 1.66, 23.8], [-1.69, 1.71, 26.05], [0.0, 6.66, 26.3], [0.34, 6.74, 28.61], [-1.5, 1.79, 28.24], [-0.58, 8.49, 40.69], [2.08, 7.81, 40.82], [-0.75, 2.68, 38.38], [0.58, 7.34, 38.41], [1.06, 8.86, 36.08], [-0.93, 6.86, 36.08], [-0.48, 8.42, 33.7], [2.18, 7.74, 33.74], [-0.59, 2.68, 31.49], [0.65, 7.26, 31.44], [0.09, 5.83, 40.69], [-3.91, 11.8, 40.82], [3.24, 6.67, 38.38], [1.24, 4.68, 38.41], [1.73, 6.2, 36.08], [-0.27, 4.2, 36.08], [0.2, 5.73, 33.75], [-3.79, 11.7, 33.76], [-3.31, 13.23, 31.47], [1.39, 4.62, 31.48], [0.75, 3.16, 40.69], [-3.25, 9.14, 40.82], [-2.75, 10.66, 38.38], [-4.74, 8.67, 38.41], [-4.26, 10.19, 36.08], [0.4, 1.54, 36.08], [0.92, 3.04, 33.76], [-3.11, 9.03, 33.74], [-2.59, 10.54, 31.46], [-4.55, 8.54, 31.42], [-5.24, 7.16, 40.69], [-2.58, 6.47, 40.82], [-2.08, 8.0, 38.38], [-4.08, 6.01, 38.41], [-3.59, 7.53, 36.08], [-2.26, 12.19, 36.08], [-5.13, 7.02, 33.79], [-2.43, 6.41, 33.69], [-1.89, 8.05, 30.41], [-3.93, 5.94, 31.42], [-1.24, 11.15, 40.69], [-1.92, 3.81, 40.82], [-1.42, 5.34, 38.38], [-0.09, 10.0, 38.41], [-2.93, 4.87, 36.08], [-1.6, 9.53, 36.08], [-1.13, 11.05, 33.81], [-1.77, 3.76, 33.74], [-1.54, 5.21, 30.21], [-3.25, 3.28, 31.45]], "largest_force_eV_per_A": 0.078}, "notes_on_the_results": {"warnings": ["r²SCAN all but closes CdO's gap, so its edges are less sure.", "The Fermi level has reached r²SCAN's own conduction band, whose carriers hold it back, so the barriers are less sure. The edges are read just behind the relaxed atoms.", "A negative barrier's size isn't reliable, since the edges were corrected after the charge had settled, and the k-mesh misses the band's extremum. It means that there is little or no barrier, and that the other is about the gap.", "The joined cell has rearranged, moving an atom of O in CdO by 2.6 Å and an atom of Ti in TiAl by 1.2 Å, and another search could end elsewhere.", "The crystals have begun to react or mix, and the values include that. These atoms have lost at least half of their shortest bonds to their own crystal, and are bonded to the other: 2 O of CdO (from Cd to Al)."]}, "run_times": ["structure search with the learned potential PET-MAD and D3 (170 atoms): 442 s on 16 vCPUs (AMD EPYC).", "r²SCAN+rVV10 potentials and edges of a bulk crystal in our DFT code (2 atoms): 6 s on 16 vCPUs (AMD EPYC).", "HSE06 band edges of a bulk crystal in our DFT code (2 atoms): 5 s on 16 vCPUs (AMD EPYC).", "r²SCAN+rVV10 relaxation of a slab in our DFT code, 3 runs (50 to 170 atoms): 37 to 360 s each on 16 vCPUs (AMD EPYC).", "r²SCAN+rVV10 single point of a slab in our DFT code (170 atoms): 509 s on 60 vCPUs (Intel Xeon).", "r²SCAN+rVV10 single point of a slab in our DFT code, 2 runs (50 to 120 atoms): 34 to 222 s each on 16 vCPUs (AMD EPYC)."]}